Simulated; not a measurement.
{"reaction": "Ru(C2H5)Cp(CO)2 + Si(NH2)4 → Ru(NHSi(NH2)3)Cp(CO)2 + C2H6", "site": "Si(NH2)4 stands for an amino group. The surface is silicon nitride.", "what": "Exchange. It breaks Ru–C and H–N, and makes Ru–N and H–C.", "abbreviations": {"Cp": "cyclopentadienyl, C5H5"}, "about": "In area-selective deposition, unwanted growth often starts at a few sites or flaws of the surface that should stay bare. This is one first reaction at such a site, of a precursor, a fragment of one, an inhibitor, a co-reactant or a by-product. The second reactant is a small molecule that stands for one site of a surface, and its other groups only cap the bonds that would go on into the solid. It's free in the gas, so it lacks the solid's stiffness, crowding and neighbouring sites, and a cap that bends round and binds can set a value or a trend. Each molecule is taken as a monomer, though some dimerise, as many of Al's do. The entropies and rates are those of two free molecules, so they don't give a chance of sticking to a surface. The reaction was listed by rule, so the same pair may react faster in another way, and its molecules may never have been made. A complex may be held by a cap, and needn't be the lowest. Formulas show which atoms were joined at the start, and no multiple bonds.", "method": {"program": "PySCF 2.15.1, in Gaussian basis sets with density fitting. Elements beyond Kr have scalar-relativistic core potentials, and lighter ones no relativity.", "search": "The learned potential OrbMol-v2 searched each molecule's shapes, conformers and spins. It sought the path from random guesses with the bonds half made, and by drawing the free molecules together, and followed each saddle down on both sides. Isomers of one complex are taken to interconvert freely.", "structures": "The lowest few forms of each molecule and the lowest path's saddles were relaxed in ωB97X-D3(BJ), in def2-TZVP with def2-SVP on C and H. So were that path's intermediates, and the reactants' complex and the deepest one where the potential binds them by over 34 kJ/mol, in one whole spin. That functional also gave the harmonic vibrations (by finite differences), the dipoles, the Mayer bond orders and the Hirshfeld charges, whose free atoms are spherical, spin-restricted Hartree–Fock ones.", "energies": "Single points on those structures in def2-TZVPD, with no counterpoise correction. ωB97M-V is the main method, and each molecule has the spin that is lowest in it. Open shells are unrestricted, and so is a singlet saddle, pair's complex or molecule with a partly filled d shell, where ωB97X-D3(BJ) finds that lower. Those states were tested for stability only in that functional, from which the others start. The d⁰ molecules of Cr, Ru and Os were tested too, unless a doubt says otherwise, but are taken as open shells only where all four functionals prefer that by 8 kJ/mol or more, since exact exchange favours it. Other singlet molecules are restricted and untested. r²SCAN has no exact exchange, and usually puts barriers too low. Spin–orbit coupling is left out, but for the levels of free O, OH and halogen atoms, which are from separate first-order PBE0 runs in our DFT code.", "thermal_terms": "Ideal gases at 1 bar, of rigid rotors with unscaled harmonic vibrations, each in one conformer. The entropy of modes under about 100 cm⁻¹ is damped by Grimme's formula. All the methods share these terms.", "rates": "Transition-state theory from the free reactants over each saddle, with Eckart's tunnelling. That is in series with their meeting, as hard spheres 5 Å across, and with the products' parting, by detailed balance with such a meeting (or for a single product, with its falling apart at kT/h). They're forward rates, in the limit of high pressure, with any complex in a steady state. An error of 10 kJ/mol changes one eightfold at 300 °C. The shared entropies' error can be tenfold too, and isn't in the spread."}, "known_errors": ["Against measurements on small molecules, ωB97M-V missed three of our five marks. Its reaction enthalpies are off by 7 kJ/mol on average (8%) in 27 cases with no transition metal, which passed, and by 20 (24%) in 14 with one, which missed. Its 16 rates of abstraction are off threefold on average, which passed. Its 12 other rates are off twentyfold, and their changes between like cases by 106%, which missed. The worst are its only two of transition metals: Ti(NMe2)4 with NH3 is ten million times too slow, for no known reason, and Fe(CO)4 with H2, which changes spin, 20,000 times too fast. Its 20 activation energies are off by 7 kJ/mol (42%), which missed. In that order CCSD(T), which lacks that Ti case, is off by 6%, 16%, elevenfold, eightfold and 21%. Four more cases have no calculated rate. Nearly all the rates are of silanes and germanes, and none is of Mo, W, Ru, Rh or Ir, nor of an exchange between centres, a silylation, an addition to an oxo or a transfer of O.", "In 47 random cases with a rate, most of them small, a separate search from other random starts gave one over ten times higher in 1 (2%), by 300,000 times, and over ten times lower in 2.", "DFT refines only the potential's lowest saddle for a stage, unless that fails. ", "No site's model was checked against a measurement on a surface. So a small difference between two sites may be chance."], "molecules": {"Ru(C2H5)Cp(CO)2": {"spin": "singlet", "reacting_bonds": ["Ru–C 2.13 Å, order 0.91"], "charges_e": ["Ru +0.33"], "dipole_D": 2.94, "symmetry_number": 1}, "Si(NH2)4": {"spin": "singlet", "reacting_bonds": ["H–N 1.01 Å, order 0.95"], "dipole_D": 0.01, "symmetry_number": 4}, "Ru(NHSi(NH2)3)Cp(CO)2": {"spin": "singlet", "reacting_bonds": ["Ru–N 2.07 Å, order 0.75"], "charges_e": ["Ru +0.39"], "dipole_D": 2.96, "symmetry_number": 1}, "C2H6": {"spin": "singlet", "reacting_bonds": ["H–C 1.10 Å, order 0.98"], "dipole_D": 0.0, "symmetry_number": 6}}, "reaction_enthalpy_at_298_K_kJ_mol": {"ωB97M-V": 13.6, "PW6B95-D3(BJ)": 12.4, "PBE0-D3(BJ)": 19.0, "r²SCAN-D4": 18.3, "range": "6.6 kJ/mol, 42% of their mean size", "signs": "agree"}, "of_which_zero_point_kJ_mol": -3.2, "reaction_entropy_at_298_K_J_mol_K": -11.2, "ωB97M-V_reaction_free_energy_at_1_bar_kJ_mol": {"100 °C": 18.5, "200 °C": 20.7, "300 °C": 23.0, "400 °C": 25.6}, "paths": [{"whole_spin": "singlet", "tries": 324, "path": "The lowest found. A lower one may exist.", "stages": [{"saddle_between": "the reactants' complex and the products' complex, by descents on the potential, whose saddle is like this one", "imaginary_mode_cm-1": "1511i", "enthalpy_over_the_free_reactants_at_298_K_kJ_mol": {"ωB97M-V": 166.5, "PW6B95-D3(BJ)": 165.0, "PBE0-D3(BJ)": 147.0, "r²SCAN-D4": 143.7, "range": "22.8 kJ/mol, 15% of their mean size", "signs": "agree"}, "of_which_zero_point_kJ_mol": -6.5, "entropy_at_298_K_J_mol_K": -192.5, "parting": ["Ru–C 2.33 Å, order 0.50", "H–N 1.37 Å, order 0.28"], "forming": ["Ru–N 2.16 Å, order 0.39", "H–C 1.40 Å, order 0.46"], "other_bonds_between_the_two": ["Ru–N 2.18 Å, order 0.42", "Ru–H 1.85 Å, order 0.19"], "charge_on_the_first_reactants_atoms_e": -0.05, "structure_Å": "Ru 0.00 0.00 0.00; C 2.06 1.11 -0.05; H 1.89 1.52 -1.06; H 2.34 2.00 0.54; C 3.22 0.12 -0.06; H 3.40 -0.31 0.94; H 3.04 -0.72 -0.75; H 4.17 0.60 -0.38; C -2.04 -3.26 0.85; H -1.97 -4.35 0.89; C -2.44 -2.40 1.96; H -2.74 -2.75 2.95; C -2.41 -1.10 1.54; H -2.68 -0.22 2.13; C -1.95 -1.05 0.14; H -2.60 -0.47 -0.54; C -1.79 -2.47 -0.24; H -1.52 -2.82 -1.23; C 0.27 -0.77 -1.68; O 0.48 -1.23 -2.71; C -0.89 1.46 -0.75; O -1.47 2.35 -1.18; N 0.83 -1.60 1.23; H 1.74 -1.95 0.97; H 0.16 -2.37 1.20; Si 0.80 -0.64 2.75; N 2.36 -0.40 3.41; H 2.83 -1.07 3.99; H 2.91 0.42 3.21; N 0.24 0.78 2.00; H -0.31 1.50 2.42; H 1.14 1.06 1.00; N -0.06 -1.48 3.95; H 0.11 -1.27 4.93; H -0.98 -1.84 3.77"}]}], "rates": {"°C": [100, 200, 300, 400], "log10_rate_constant_cm3_per_molecule_and_s": {"ωB97M-V": [-39.0, -34.4, -31.2, -29.0], "PW6B95-D3(BJ)": [-38.8, -34.2, -31.1, -28.9], "PBE0-D3(BJ)": [-36.3, -32.2, -29.4, -27.5], "r²SCAN-D4": [-35.8, -31.8, -29.1, -27.2], "range": [3.2, 2.6, 2.1, 1.8]}, "ωB97M-V_log10_chance_per_collision": [-29.4, -24.8, -21.7, -19.5], "ωB97M-V_limited_at_300_°C_by": "a saddle", "ωB97M-V_tunnelling_factor_at_the_highest_saddle": [7.5, 2.9, 2.0, 1.6]}, "doubts": ["Some of these results are doubtful; see the notes after them."], "notes_on_the_results": {"doubts": ["The highest saddle is also held by another of the model's groups (Ru–N 2.18 Å, order 0.42). Unless that is a neighbouring group of the site itself, a surface may not offer it, so the saddle may lie too low."]}, "run_times": ["search over shapes, conformers and spins, with the learned potential OrbMol-v2, 3 runs (8 to 22 atoms): 12 to 219 s each on 4 vCPUs (AMD EPYC).", "ωB97X-D3(BJ) relaxations and vibrations, and single points in four functionals, in PySCF, 2 runs (13 to 22 atoms): 249 to 4,046 s each on 8 vCPUs (AMD EPYC).", "search over shapes, conformers and spins, with the learned potential OrbMol-v2 (27 atoms): 374 s on 16 vCPUs (AMD EPYC).", "ωB97X-D3(BJ) relaxations and vibrations, and single points in four functionals, in PySCF (27 atoms): 11,218 s on 16 vCPUs (AMD EPYC).", "ωB97X-D3(BJ) relaxations and vibrations, and single points in four functionals, in PySCF (8 atoms): 34 s on 4 vCPUs (AMD EPYC).", "search for a reaction's path, with the learned potential OrbMol-v2, 3 runs (35 atoms): 2,180 to 4,450 s each on 16 vCPUs (AMD EPYC).", "ωB97X-D3(BJ) saddle search and vibrations, and single points in four functionals, in PySCF (35 atoms): 7,143 s on 32 vCPUs (AMD EPYC)."]}